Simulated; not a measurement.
{"formula": "YIrB4", "space_group": "I4/mmm", "property": "plasma frequency and Fermi velocity", "method": {"name": "r²SCAN", "program": "The DFT code and BoltzTraP2 26.3.1", "known_error": "In our tests on 28 metals, its plasma frequencies missed the measured ones by 13% in the median and were mostly too high, most of all in the magnets Fe and FeSn, at 1.7 and 2.6 times the measured."}, "notes": ["BoltzTraP2 interpolated the bands from 196 irreducible k-points. The sums over the Fermi surface are at 300 K, without spin–orbit coupling. The plasma frequency is Drude's, unscreened. All electrons are taken to have one mean free path λ, which isn't calculated. Correlations that make electrons heavier are left out."], "values": {"plasma_frequency_eV": 2.16, "rms_fermi_velocity_1e5_m_per_s": 3.69, "resistivity_times_mean_free_path_1e-16_ohm_m2": 41.6, "lowest_plasma_frequency_eV": 2.14, "highest_plasma_frequency_eV": 2.17, "resistivity_times_mean_free_path_along_best_axis_1e-16_ohm_m2": 40.6, "resistivity_times_mean_free_path_along_worst_axis_1e-16_ohm_m2": 43.8}, "structure": {"cell": {"a": 7.88, "c": 8.489}, "sites": [["Y", "4d", 0, 0.5, 0.25], ["Y", "4e", 0, 0, 0.2817], ["Ir", "8i", 0.2408, 0, 0], ["B", "16l", 0.2356, 0.3923, 0], ["B", "16m", 0.236, 0.236, 0.1511]], "relaxed_in": "r²SCAN", "starting_structure": "a guess, made by putting other elements into another crystal's structure, and relaxing or resizing it with learned potentials"}, "ground_state": {"method": "r²SCAN", "program": "dft", "energy_above_hull_meV_per_atom": 0, "magnetic_order": "none"}, "notes_on_the_results": {"notes": ["The plasma frequency is 2.17 eV in the ab plane and 2.14 along c, with a root mean square of 2.16. On their own k-mesh, these sums have 0.14 states per eV and atom at the Fermi level.", "The resistivity times λ is 40.6 × 10⁻¹⁶ Ω m² in the ab plane and 43.8 along c, with a harmonic mean of 41.6."]}, "run_times": {"this_property": ["r²SCAN single point with band energies, 5 runs (24 atoms, 192 k-points): from 9 s (bands at 40 k-points) to 38 s (bands at 320 k-points) on 16 vCPUs, summing to 87 s.", "BoltzTraP2, band interpolation and Boltzmann transport, 3 runs (24 atoms): from 3 s (4 bands, 40 irreducible k-points) to 3 s (4 bands, 196 irreducible k-points) on 4 vCPUs (AMD EPYC), summing to 9 s.", "Together these used 24 vCPU-minutes."]}}